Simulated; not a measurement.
{"material": "C2/m BiSe₂(100) on I4₁/a BaWO₄(001)", "family": "junctions of semiconductors and insulators", "design": {"substrate": "BaWO4", "film": "BiSe2", "fit": 1}, "method": "One abrupt interface between two stoichiometric slabs in vacuum, at 0 K, with the film strained to the substrate. Indices are on the axes of each space group's standard setting. Each crystal was relaxed beforehand in r²SCAN+rVV10 in VASP. The learned potential PET-MAD ranked its faces and endings, and with D3 chose the arrangement, and but for magnetic metals and some other magnets set the film's thinning and inner displacements and each slab's far face, which DFT holds as they are. r²SCAN+rVV10 in our DFT code (PAW, 480 eV, dipole correction) relaxed up to 6 Å on each side of the interface, and the same atoms of each slab alone, for up to three pairs of endings. The values are those of the pair with the highest work of separation less the cost of its two cuts, which is the potential's less what the bare slabs gain in DFT. Band edges are those of the unstrained bulk crystals in HSE06, plus any spin–orbit shift, lined up by the atoms' potentials in each slab's middle, and followed to the interface along any field there. The spin–orbit shifts of BiSe₂ are HSE06's own, on that build. They're how far the whole zone's edges move, against the mean potential, when the coupling is turned on. The spin–orbit shifts of BaWO₄ are from r²SCAN in VASP.", "check_against_measurements": {"summary": "The valence offsets were compared with published measurements on 103 pairs, whatever face was measured, and the conduction offsets on 40, many of them derived from measured gaps. They were 0.91 and 0.93 eV off (root mean square). Half of the valence offsets were within 0.38 eV, but 19 missed by over 1 eV, and the worst by 3.9 eV. Sorted afterwards, those with a face that is said to be made neutral by a partly filled plane, or with a warning of a field, did no better than predicting no change, and those with a gap of over 6 eV were about 1.2 eV off. The work and the dipole are unchecked. About a fifth of the library was added after this comparison: most of its magnets, ordered alloys and semimetals, every crystal of over 24 atoms, and those with Pr, Nd or a noble gas.", "properties": {"valence offset": {"bar": "missed, with a mean error in a change of 0.92 eV, against a bar of 0.35 and 1.76 for predicting no change", "least_change_taken_as_resolved": "0.95 eV"}, "conduction offset": {"bar": "missed, with a mean error in a change of 0.70 eV, against a bar of 0.35 and 1.42 for predicting no change", "least_change_taken_as_resolved": "0.95 eV"}}}, "known_limit": "Our DFT code often warns that a k-mesh, which is shifted off Γ, lacks the crystal's symmetry. For 107 bulk crystals with that warning, the HSE06 gaps were within 0.1 eV of VASP's. Its effect on the slabs is untested.", "warnings": ["Nothing tests how far the two crystals would react in time, or whether this interface could be grown. Other faces, endings or oxygen contents can give very different values."], "caution": "Some of these results are doubtful; see the notes after them.", "substrate": {"formula": "BaWO4", "space_group": "I4_1/a", "lattice_lengths_A": [5.609, 5.609, 12.56], "face": "(001)", "cells_in_the_ending": 1, "outer_planes_before_relaxing": "O₂, BaW at 1.0 Å, O₂ at 2.0 Å", "on_the_relaxed_bare_face": "each element's outermost atom lies at a depth of 0.0 Å for O, 0.9 Å for Ba and 1.0 Å for W", "hse06_gap_eV": 6.22, "r2scan_rvv10_gap_without_spin_orbit_coupling_eV": 5.19, "spin_orbit_coupling_included": true, "bare_ionisation_energy_eV": 8.03, "bare_electron_affinity_eV": 1.81}, "film": {"formula": "BiSe2", "space_group": "C2/m", "lattice_lengths_A": [16.756, 4.162, 12.138], "face": "(100)", "cells_in_the_ending": 1, "outer_planes_before_relaxing": "BiSe, Se at 0.7 Å, Bi at 1.3 Å, Se at 1.7 Å", "on_the_relaxed_bare_face": "each element's outermost atom lies at a depth of 0.0 Å for Se and 0.2 Å for Bi", "note": "The lattice lengths are the unstrained crystal's, and the bare levels the strained film's.", "hse06_gap_eV": 0.7, "r2scan_rvv10_gap_without_spin_orbit_coupling_eV": 1.05, "spin_orbit_coupling_included": true, "bare_ionisation_energy_eV": 5.38, "bare_electron_affinity_eV": 4.68}, "fit": "2 cells of BiSe₂(100) on 3 of BaWO₄(001), with [010] along [110], in 94.4 Å² and 204 atoms; the film is strained by −2.0% and −4.7% in the plane and +2.4% along its normal", "values": {"valence_offset_eV": 3.35, "conduction_offset_eV": -2.17, "work_of_separation_J_per_m2": 0.4, "shortest_distance_across_A": 2.46, "interface_dipole_eV": 0.7, "alignment": "straddling (type I), with the lower conduction edge in BiSe₂ and the higher valence edge in BiSe₂"}, "standard_errors": {}, "definitions": {"valence_offset_eV": "The film's valence edge less the substrate's.", "conduction_offset_eV": "The film's conduction edge less the substrate's.", "work_of_separation_J_per_m2": "The energy to part the interface into two relaxed slabs, with the film still strained.", "shortest_distance_across_A": "The shortest distance between an atom of the substrate and one of the film.", "interface_dipole_eV": "How far joining raises the film's levels against the substrate's, from where a common vacuum level puts them."}, "search": ["the learned potential PET-MAD, with D3's dispersion, relaxed 32 placings, and has a work of separation of 0.40 J/m² for this one", "BaWO₄ ends, before relaxing and in one cell of its face, in O₂, BaW at 1.0 Å, O₂ at 2.0 Å", "BiSe₂ ends, before relaxing and in one cell of its face, in BiSe, Se at 0.7 Å, Bi at 1.3 Å, Se at 1.7 Å"], "other_endings": [], "bonding": "shortest distance across 2.46 Å (Bi–O, the film's atom first); contacts within 1.17 times their covalent radii and 0.7 Å of both atoms' shortest: Bi–O 1.1 per nm² at 2.46 Å, Se–Ba 3.2 per nm² at 3.24–3.40 Å", "structure": {"cell_A": [[5.609, 5.609, 0.0], [-11.218, 5.609, 0.0], [0.0, 0.0, 60.48]], "symbols": "O O Ba W O O O O Ba W O O O O Ba W O O O O Ba W O O O O Ba W O O O O Ba W O O O O Ba W O O O O Ba W O O O O Ba W O O O O Ba W O O O O Ba W O O O O Ba W O O O O Ba W O O O O Ba W O O O O Ba W O O O O Ba W O O O O Ba W O O O O Ba W O O Se Bi Se Bi Se Se Se Se Bi Se Bi Se Se Bi Se Bi Se Se Se Se Bi Se Bi Se Se Bi Se Bi Se Se Se Se Bi Se Bi Se Se Bi Se Bi Se Se Se Se Bi Se Bi Se Se Bi Se Bi Se Se Se Se Bi Se Bi Se Se Bi Se Bi Se Se Se Se Bi Se Bi Se Se Bi Se Bi Se Se Se Se Bi Se Bi Se Se Bi Se Bi Se Se Se Se Bi Se Bi Se", "substrate_atoms": 108, "positions_from_the_learned_potential_A": [[-4.4, 9.21, 7.16], [-1.22, 7.62, 7.16], [-2.8, 5.61, 8.08], [-5.61, 8.41, 8.17], [-6.42, 4.11, 9.11], [-4.8, 7.1, 9.1], [-2.08, 7.12, 10.24], [-3.53, 9.71, 10.24], [-5.61, 5.61, 11.23], [-2.8, 8.41, 11.23], [-4.1, 7.7, 12.22], [-1.51, 9.13, 12.22], [-1.51, 6.33, 13.37], [-9.71, 4.89, 13.37], [-5.61, 8.41, 14.37], [-2.8, 5.61, 14.37], [-3.52, 6.9, 15.36], [-7.7, 4.31, 15.36], [-4.89, 9.92, 16.51], [-0.72, 6.9, 16.51], [-2.8, 8.41, 17.51], [-5.61, 5.61, 17.51], [-6.9, 4.89, 18.5], [-4.31, 6.33, 18.5], [-4.31, 9.13, 19.65], [-1.3, 7.7, 19.65], [-2.76, 5.59, 20.58], [-5.6, 8.41, 20.63], [-6.35, 4.08, 21.66], [-4.77, 7.13, 21.56], [-2.57, 7.22, 23.92], [-3.56, 9.73, 22.8], [-5.29, 5.78, 23.69], [-2.9, 8.94, 24.23], [-4.18, 9.22, 25.45], [-7.09, 4.26, 24.8], [1.21, 3.6, 7.16], [-6.83, 7.62, 7.16], [-8.41, 5.61, 8.08], [-0.0, 2.8, 8.17], [-6.42, 9.71, 9.11], [0.81, 1.49, 9.1], [-7.69, 7.12, 10.24], [2.08, 4.1, 10.24], [-11.22, 5.61, 11.23], [-8.41, 8.41, 11.23], [1.51, 2.09, 12.22], [-7.12, 9.13, 12.22], [-7.12, 6.33, 13.37], [1.51, 4.89, 13.37], [0.0, 2.8, 14.37], [-8.41, 5.61, 14.37], [-9.13, 6.9, 15.36], [3.52, 4.31, 15.36], [0.72, 4.31, 16.51], [-6.33, 6.9, 16.51], [2.8, 2.8, 17.51], [0.0, 0.0, 17.51], [4.31, 4.89, 18.5], [-9.92, 6.33, 18.5], [1.3, 3.52, 19.65], [-6.9, 7.7, 19.65], [-8.42, 5.58, 20.61], [0.0, 2.8, 20.64], [-6.31, 9.72, 21.62], [0.73, 1.52, 21.65], [-7.46, 7.15, 22.52], [2.13, 4.01, 23.05], [5.47, 5.57, 23.78], [-8.28, 8.17, 23.73], [-9.36, 7.07, 24.59], [-6.92, 8.67, 24.78], [-4.4, 3.6, 7.16], [-1.22, 2.01, 7.16], [2.81, 5.61, 8.08], [-0.0, 8.41, 8.17], [-0.81, 4.11, 9.11], [0.81, 7.1, 9.1], [-2.08, 1.51, 10.24], [-3.53, 4.1, 10.24], [0.0, 5.61, 11.23], [-2.8, 2.8, 11.23], [-4.1, 2.09, 12.22], [-1.51, 3.52, 12.22], [4.1, 6.33, 13.37], [-4.1, 4.89, 13.37], [-5.61, 2.8, 14.37], [2.8, 5.61, 14.37], [2.09, 6.9, 15.36], [-2.09, 4.31, 15.36], [-4.89, 4.31, 16.51], [-0.72, 1.3, 16.51], [-2.8, 2.8, 17.51], [0.0, 5.61, 17.51], [-1.3, 4.89, 18.5], [1.3, 6.33, 18.5], [-4.31, 3.52, 19.65], [-1.3, 2.09, 19.65], [2.76, 5.58, 20.67], [-5.61, 2.81, 20.65], [-0.67, 4.1, 21.66], [0.59, 7.08, 21.68], [-2.12, 1.46, 22.81], [-3.59, 4.08, 22.61], [-0.03, 5.55, 24.01], [-2.92, 2.8, 23.69], [-4.26, 2.16, 24.65], [-1.75, 3.64, 24.71], [-9.99, 6.53, 53.32], [1.43, 6.31, 53.1], [-4.07, 3.41, 52.86], [-8.12, 7.48, 51.49], [-7.96, 4.47, 51.41], [-1.75, 2.75, 50.57], [3.06, 4.68, 49.65], [-4.58, 6.62, 49.2], [-4.53, 3.76, 48.68], [-7.94, 7.1, 48.04], [4.25, 6.23, 47.46], [-1.94, 3.99, 47.23], [-5.47, 4.69, 46.28], [-8.85, 5.26, 46.06], [0.52, 1.54, 45.45], [-2.92, 4.96, 44.84], [-2.86, 2.07, 44.49], [-7.61, 6.85, 43.83], [-6.08, 5.32, 42.86], [-2.42, 1.69, 42.2], [0.45, 1.6, 41.85], [-0.19, 7.82, 41.25], [-4.85, 6.91, 40.64], [-5.42, 10.28, 40.42], [-0.54, 2.57, 39.46], [-3.92, 3.14, 39.24], [-5.77, 5.03, 38.63], [4.81, 5.64, 38.02], [-9.15, 5.55, 37.67], [-2.68, 4.73, 37.02], [1.65, 6.0, 36.05], [-5.91, 7.97, 35.39], [-5.84, 5.08, 35.03], [4.74, 5.69, 34.43], [-2.72, 1.98, 33.82], [-3.29, 5.35, 33.6], [-6.83, 6.05, 32.64], [3.81, 3.82, 32.42], [-0.83, 2.93, 31.82], [-4.29, 6.34, 31.24], [-4.17, 3.41, 30.67], [5.1, 5.3, 30.18], [-7.1, 7.16, 29.25], [-3.52, 2.8, 28.47], [-0.56, 2.56, 28.49], [-1.77, 8.71, 28.03], [-5.85, 8.81, 27.15], [4.11, 6.3, 26.66], [-7.19, 9.33, 53.32], [-1.37, 3.51, 53.1], [-1.26, 6.22, 52.86], [-5.32, 10.28, 51.49], [-5.16, 7.28, 51.41], [1.06, 5.55, 50.57], [0.26, 1.87, 49.65], [-7.39, 3.82, 49.2], [-1.73, 6.57, 48.68], [-5.13, 9.9, 48.04], [1.44, 3.42, 47.46], [0.87, 6.8, 47.23], [-2.67, 7.5, 46.28], [-6.04, 8.07, 46.06], [3.32, 4.35, 45.45], [-0.12, 7.76, 44.84], [-0.06, 4.87, 44.49], [-4.81, 9.66, 43.83], [-3.28, 8.13, 42.86], [0.38, 4.49, 42.2], [3.25, 4.4, 41.85], [-3.0, 5.01, 41.25], [-7.65, 4.1, 40.64], [-8.22, 7.48, 40.42], [2.26, 5.37, 39.46], [-1.12, 5.94, 39.24], [-2.97, 7.83, 38.63], [2.01, 2.83, 38.02], [-6.35, 8.36, 37.67], [0.12, 7.53, 37.02], [-1.15, 3.2, 36.05], [-8.71, 5.17, 35.39], [-3.04, 7.89, 35.03], [1.93, 2.89, 34.43], [0.08, 4.78, 33.82], [-0.49, 8.16, 33.6], [-4.02, 8.85, 32.64], [1.01, 1.01, 32.42], [1.95, 5.73, 31.87], [-1.4, 9.04, 31.08], [-1.39, 6.22, 30.81], [2.2, 2.58, 30.21], [-4.06, 9.71, 29.08], [-0.7, 5.51, 28.63], [2.21, 5.48, 28.6], [-5.01, 6.2, 27.02], [-7.68, 5.51, 27.04], [1.2, 3.79, 26.66]], "relaxed_positions_A": [[-4.4, 9.21, 7.16], [-1.22, 7.62, 7.16], [-2.8, 5.61, 8.08], [-5.61, 8.41, 8.17], [-6.42, 4.11, 9.11], [-4.8, 7.1, 9.1], [-2.08, 7.12, 10.24], [-3.53, 9.71, 10.24], [-5.61, 5.61, 11.23], [-2.8, 8.41, 11.23], [-4.1, 7.7, 12.22], [-1.51, 9.13, 12.22], [-1.51, 6.33, 13.37], [-9.71, 4.89, 13.37], [-5.61, 8.41, 14.37], [-2.8, 5.61, 14.37], [-3.52, 6.9, 15.36], [-7.7, 4.31, 15.36], [-4.89, 9.92, 16.51], [-0.72, 6.9, 16.51], [-2.8, 8.41, 17.51], [-5.61, 5.61, 17.51], [-6.9, 4.89, 18.5], [-4.31, 6.33, 18.5], [-4.31, 9.13, 19.65], [-1.3, 7.7, 19.65], [-2.76, 5.6, 20.61], [-5.61, 8.41, 20.64], [-6.37, 4.08, 21.65], [-4.77, 7.13, 21.56], [-2.58, 7.19, 23.82], [-3.58, 9.72, 22.74], [-5.3, 5.78, 23.69], [-2.9, 8.92, 24.17], [-4.18, 9.19, 25.39], [-7.08, 4.21, 24.73], [1.21, 3.6, 7.16], [-6.83, 7.62, 7.16], [-8.41, 5.61, 8.08], [-0.0, 2.8, 8.17], [-6.42, 9.71, 9.11], [0.81, 1.49, 9.1], [-7.69, 7.12, 10.24], [2.08, 4.1, 10.24], [-11.22, 5.61, 11.23], [-8.41, 8.41, 11.23], [1.51, 2.09, 12.22], [-7.12, 9.13, 12.22], [-7.12, 6.33, 13.37], [1.51, 4.89, 13.37], [0.0, 2.8, 14.37], [-8.41, 5.61, 14.37], [-9.13, 6.9, 15.36], [3.52, 4.31, 15.36], [0.72, 4.31, 16.51], [-6.33, 6.9, 16.51], [2.8, 2.8, 17.51], [0.0, 0.0, 17.51], [4.31, 4.89, 18.5], [-9.92, 6.33, 18.5], [1.3, 3.52, 19.65], [-6.9, 7.7, 19.65], [-8.42, 5.59, 20.61], [0.0, 2.8, 20.65], [-6.31, 9.73, 21.62], [0.73, 1.52, 21.65], [-7.44, 7.19, 22.47], [2.11, 4.02, 23.02], [5.48, 5.56, 23.78], [-8.28, 8.18, 23.69], [-9.33, 7.05, 24.55], [-6.94, 8.68, 24.76], [-4.4, 3.6, 7.16], [-1.22, 2.01, 7.16], [2.81, 5.61, 8.08], [-0.0, 8.41, 8.17], [-0.81, 4.11, 9.11], [0.81, 7.1, 9.1], [-2.08, 1.51, 10.24], [-3.53, 4.1, 10.24], [0.0, 5.61, 11.23], [-2.8, 2.8, 11.23], [-4.1, 2.09, 12.22], [-1.51, 3.52, 12.22], [4.1, 6.33, 13.37], [-4.1, 4.89, 13.37], [-5.61, 2.8, 14.37], [2.8, 5.61, 14.37], [2.09, 6.9, 15.36], [-2.09, 4.31, 15.36], [-4.89, 4.31, 16.51], [-0.72, 1.3, 16.51], [-2.8, 2.8, 17.51], [0.0, 5.61, 17.51], [-1.3, 4.89, 18.5], [1.3, 6.33, 18.5], [-4.31, 3.52, 19.65], [-1.3, 2.09, 19.65], [2.76, 5.58, 20.69], [-5.62, 2.81, 20.65], [-0.68, 4.11, 21.66], [0.59, 7.09, 21.68], [-2.1, 1.48, 22.79], [-3.63, 4.06, 22.58], [-0.04, 5.57, 24.02], [-2.92, 2.81, 23.68], [-4.25, 2.16, 24.64], [-1.78, 3.68, 24.7], [-9.97, 6.49, 53.31], [1.46, 6.28, 53.09], [-4.04, 3.38, 52.85], [-8.09, 7.44, 51.48], [-7.94, 4.44, 51.4], [-1.72, 2.71, 50.56], [3.09, 4.64, 49.64], [-4.56, 6.59, 49.19], [-4.51, 3.73, 48.67], [-7.91, 7.06, 48.03], [4.27, 6.2, 47.45], [-1.91, 3.96, 47.22], [-5.44, 4.66, 46.27], [-8.82, 5.23, 46.05], [0.54, 1.51, 45.44], [-2.9, 4.92, 44.83], [-2.84, 2.03, 44.48], [-7.58, 6.82, 43.82], [-6.06, 5.29, 42.85], [-2.39, 1.65, 42.19], [0.47, 1.57, 41.84], [-0.16, 7.79, 41.24], [-4.82, 6.87, 40.63], [-5.39, 10.25, 40.41], [-0.51, 2.53, 39.45], [-3.89, 3.1, 39.23], [-5.74, 4.99, 38.62], [4.84, 5.6, 38.01], [-9.12, 5.52, 37.66], [-2.65, 4.69, 37.01], [1.68, 5.97, 36.03], [-5.88, 7.94, 35.38], [-5.82, 5.05, 35.02], [4.77, 5.66, 34.42], [-2.69, 1.94, 33.81], [-3.27, 5.32, 33.59], [-6.8, 6.02, 32.63], [3.84, 3.78, 32.41], [-0.81, 2.89, 31.82], [-4.26, 6.31, 31.24], [-4.12, 3.39, 30.66], [5.1, 5.29, 30.16], [-7.08, 7.13, 29.25], [-3.53, 2.79, 28.44], [-0.57, 2.54, 28.45], [-1.72, 8.65, 28.0], [-5.83, 8.78, 27.17], [4.08, 6.3, 26.6], [-7.16, 9.3, 53.31], [-1.35, 3.47, 53.09], [-1.24, 6.18, 52.85], [-5.29, 10.25, 51.48], [-5.13, 7.24, 51.4], [1.09, 5.52, 50.56], [0.28, 1.84, 49.64], [-7.36, 3.78, 49.19], [-1.7, 6.53, 48.67], [-5.1, 9.87, 48.03], [1.47, 3.39, 47.45], [0.9, 6.76, 47.22], [-2.64, 7.46, 46.27], [-6.02, 8.03, 46.05], [3.35, 4.32, 45.44], [-0.09, 7.73, 44.83], [-0.03, 4.84, 44.48], [-4.78, 9.62, 43.82], [-3.25, 8.09, 42.85], [0.41, 4.46, 42.19], [3.28, 4.37, 41.84], [-2.97, 4.98, 41.24], [-7.62, 4.07, 40.63], [-8.2, 7.44, 40.41], [2.29, 5.34, 39.45], [-1.09, 5.91, 39.23], [-2.94, 7.8, 38.62], [2.03, 2.8, 38.01], [-6.32, 8.32, 37.66], [0.15, 7.5, 37.01], [-1.13, 3.16, 36.03], [-8.68, 5.14, 35.38], [-3.01, 7.85, 35.02], [1.96, 2.86, 34.42], [0.11, 4.75, 33.81], [-0.46, 8.12, 33.59], [-4.0, 8.82, 32.63], [1.04, 0.98, 32.41], [1.97, 5.7, 31.85], [-1.36, 9.0, 31.07], [-1.37, 6.18, 30.8], [2.21, 2.56, 30.18], [-4.08, 9.74, 29.09], [-0.7, 5.49, 28.62], [2.2, 5.47, 28.57], [-4.96, 6.21, 27.02], [-7.64, 5.45, 27.06], [1.21, 3.77, 26.62]], "largest_force_eV_per_A": 0.055}, "notes_on_the_results": {"warnings": ["The joined cell has rearranged, moving an atom of O in BaWO₄ by 1.6 Å and an atom of Bi in BiSe₂ by 1.4 Å, and another search could end elsewhere.", "Alone, the slab of BiSe₂ has rearranged, moving an atom of Bi by 2.0 Å. Its bare levels are that slab's, and the work is measured against it.", "The comparison with measurements had no search of the whole zone, and took every spin–orbit shift from r²SCAN, so it doesn't test how the edges of BiSe₂ are found here."]}, "run_times": ["structure search with the learned potential PET-MAD and D3 (204 atoms): 544 s on 16 vCPUs (AMD EPYC).", "r²SCAN+rVV10 potentials and edges of a bulk crystal in our DFT code, 2 runs (12 atoms): 6 to 14 s each on 16 vCPUs (AMD EPYC).", "HSE06 band edges of a bulk crystal in our DFT code, 2 runs (12 atoms): 15 to 25 s each on 16 vCPUs (AMD EPYC, Intel Xeon).", "r²SCAN+rVV10 relaxation of a slab in our DFT code, 3 runs (96 to 204 atoms): 65 to 1,171 s each on 16 vCPUs (AMD EPYC).", "r²SCAN+rVV10 single point of a slab in our DFT code, 3 runs (96 to 204 atoms): 71 to 536 s each on 16 vCPUs (AMD EPYC, Intel Xeon).", "HSE06 band edges of BaWO₄, at listed points and over the zone, in our DFT code (12 atoms): 16 s on 16 vCPUs (AMD EPYC).", "HSE06 band edges of BiSe₂, at listed points and over the zone, in our DFT code (12 atoms): 23 s on 16 vCPUs (AMD EPYC).", "HSE06 band edges of BiSe₂ over the zone, without and with spin–orbit coupling, each started from r²SCAN, in our DFT code (12 atoms): 514 s on 16 vCPUs (Intel Xeon)."]}